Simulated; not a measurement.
{"material": "I4/mcm Fe₂B(101) on R3m GeTe(11-20)", "family": "metals on semiconductors and insulators", "design": {"substrate": "GeTe", "film": "Fe2B", "fit": 1}, "method": "One abrupt interface between two stoichiometric slabs in vacuum, at 0 K, with the film strained to the substrate. Indices are on the axes of each space group's standard setting. Each crystal was relaxed beforehand in r²SCAN+rVV10 in VASP. The learned potential PET-MAD ranked its faces and endings, and with D3 chose the arrangement, and but for magnetic metals and some other magnets set the film's thinning and inner displacements and each slab's far face, which DFT holds as they are. r²SCAN+rVV10 in our DFT code (PAW, 480 eV, dipole correction) relaxed up to 6 Å on each side of the interface, and the same atoms of each slab alone, for up to three pairs of endings. The values are those of the pair with the highest work of separation less the cost of its two cuts, which is the potential's less what the bare slabs gain in DFT. Band edges are those of the unstrained bulk crystals in HSE06, plus any spin–orbit shift, lined up by the atoms' potentials in each slab's middle, and followed to the interface along any field there. The spin–orbit shifts of GeTe are HSE06's own, on that build. They're how far the whole zone's edges move, against the mean potential, when the coupling is turned on.", "check_against_measurements": {"summary": "The barriers were compared with published measurements on 249 pairs, whatever face was measured and with a pair's two barriers related by its measured gap, and were 0.45 eV off for electrons and 0.53 for holes (root mean square), with the largest misses on wide gaps. Their differences between two substrates under one metal beat predicting none, though for electrons only narrowly without the gaps of over 5 eV, but those between two metals on one substrate didn't: they were 0.44 eV off against 0.38, though 70% of those measured at 0.2 eV or more had the right sign. The works were compared with those of 62 pairs, mostly from liquid drops on ceramics or glass and then raised by 28% (the median by which the solid metals' calculated surface energies exceed their liquids' measured surface tensions), and were 0.76 J/m² too high on average, most of all on nitrides, SiC and diamond, and their differences were worse than predicting none (1.04 against 0.54 J/m²). The dipole is unchecked. Where two metals' barriers were calculated to differ by 0.65 eV or more, the measured difference was typically a third of that, so a ranking of metals is the calculation's, and may not hold in real contacts. The 25 electron barriers that were calculated at 0.6 eV or less, with 1.5 eV or more for holes, were 0.5 eV too low on average. About a fifth of the library was added after this comparison: most of its magnets, ordered alloys and semimetals, every crystal of over 24 atoms, and those with Pr, Nd or a noble gas. Eleven electron barriers with those metals, seven of them Cr's, were then 0.77 eV off, or 0.43 without Cr on BN, which was 2.2 eV too low. Three more were stopped unfinished.", "properties": {"electron barrier": {"bar": "missed, with an error in a change of substrate of 0.63 eV, against a bar of 0.40 and 1.31 for predicting no change", "least_change_taken_as_resolved": "0.65 eV"}, "hole barrier": {"bar": "missed, with an error in a change of substrate of 0.80 eV, against a bar of 0.40 and 1.71 for predicting no change", "least_change_taken_as_resolved": "0.8 eV"}}, "failed": {"a barrier's change between two metals on one substrate": "an error of 0.44 eV, against a bar of 0.40 and 0.38 for predicting no change", "work of separation": "an error in a change of 1.04 J/m², against a bar of 0.45 and 0.54 for predicting no change"}}, "known_limit": "Against measurements of liquid metals on crystals with a gap, this method's works of separation did worse than predicting no change. They are those of ideal, clean faces, and can be many times the measured ones, above all on diamond, SiC and nitrides. Our DFT code often warns that a k-mesh, which is shifted off Γ, lacks the crystal's symmetry. For 107 bulk crystals with that warning, the HSE06 gaps were within 0.1 eV of VASP's. Its effect on the slabs is untested.", "warnings": ["Nothing tests how far the two crystals would react in time, or whether this interface could be grown. Other faces, endings or oxygen contents can give very different values."], "caution": "Some of these results are doubtful; see the notes after them.", "substrate": {"formula": "GeTe", "space_group": "R3m", "lattice_lengths_A": [4.177, 4.177, 10.751], "face": "(11-20)", "cells_in_the_ending": 1, "outer_planes_before_relaxing": "GeTe, GeTe at 2.1 Å", "on_the_relaxed_bare_face": "each element's outermost atom lies at a depth of 0.0 Å for Te and 0.2 Å for Ge", "hse06_gap_eV": 0.6, "r2scan_rvv10_gap_without_spin_orbit_coupling_eV": 0.55, "spin_orbit_coupling_included": true, "bare_ionisation_energy_eV": 4.68, "bare_electron_affinity_eV": 4.08}, "film": {"formula": "Fe2B", "space_group": "I4/mcm", "lattice_lengths_A": [5.081, 5.081, 4.226], "face": "(101)", "cells_in_the_ending": 1, "outer_planes_before_relaxing": "FeB, Fe at 0.5 Å, FeB at 1.8 Å, Fe at 2.2 Å", "on_the_relaxed_bare_face": "each element's outermost atom lies at a depth of 0.0 Å for Fe and 0.3 Å for B", "note": "The lattice lengths are the unstrained crystal's, and the bare levels the strained film's.", "bare_work_function_eV": 4.21}, "fit": "3 cells of Fe₂B(101) on 2 of GeTe(11-20), with [1-1-1] along [1-10-1], in 51.9 Å² and 107 atoms; the film is strained by +4.3% and −1.3% in the plane and −1.7% along its normal", "values": {"electron_barrier_eV": 0.62, "hole_barrier_eV": -0.02, "work_of_separation_J_per_m2": 1.86, "shortest_distance_across_A": 2.18, "interface_dipole_eV": -0.49}, "standard_errors": {"electron_barrier_eV": 0.2, "hole_barrier_eV": 0.2, "interface_dipole_eV": 0.2}, "definitions": {"electron_barrier_eV": "The substrate's conduction edge less the Fermi level.", "hole_barrier_eV": "The Fermi level less the substrate's valence edge.", "work_of_separation_J_per_m2": "The energy to part the interface into two relaxed slabs, with the film still strained.", "shortest_distance_across_A": "The shortest distance between an atom of the substrate and one of the film.", "interface_dipole_eV": "How far joining raises the film's levels against the substrate's, from where a common vacuum level puts them.", "standard_errors": "Rough allowances for tied endings, a field in a slab, charge in r²SCAN's bands or a semimetal's gap on the k-mesh. They aren't statistical, and leave out the method's own error."}, "search": ["the learned potential PET-MAD, with D3's dispersion, relaxed 32 placings, and has a work of separation of 2.71 J/m² for this one", "GeTe ends, before relaxing and in one cell of its face, in GeTe, GeTe at 2.1 Å", "Fe₂B ends, before relaxing and in one cell of its face, in FeB, Fe at 0.5 Å, FeB at 1.8 Å, Fe at 2.2 Å", "the potential has no spin, and was given Cr in place of Fe", "in the search, ferromagnetic Fe₂B kept its bulk's structure throughout"], "other_endings": [], "bonding": "shortest distance across 2.18 Å (B–Ge, the film's atom first); contacts within 1.17 times their covalent radii and 0.7 Å of both atoms' shortest: B–Ge 3.9 per nm² at 2.18–2.21 Å, Fe–Ge 15.4 per nm² at 2.41–2.85 Å, B–Te 1.9 per nm² at 2.52 Å, Fe–Te 9.6 per nm² at 2.57–2.86 Å", "structure": {"cell_A": [[4.32, 0.0, 0.0], [0.562, 12.004, 0.0], [0.0, 0.0, 48.0]], "symbols": "Ge Te Ge Te Ge Te Ge Te Ge Te Ge Te Ge Te Ge Te Ge Te Ge Te Ge Te Ge Te Ge Te Ge Te Ge Te Ge Te Ge Te Ge Te Ge Te Ge Te Ge Te Ge Te Fe B Fe Fe B Fe Fe B Fe Fe B Fe Fe B Fe Fe B Fe Fe B Fe Fe B Fe Fe B Fe Fe B Fe Fe B Fe Fe B Fe Fe B Fe Fe B Fe Fe B Fe Fe B Fe Fe B Fe Fe B Fe Fe B Fe Fe B Fe Fe B Fe", "substrate_atoms": 44, "positions_from_the_learned_potential_A": [[4.3, 6.07, 7.66], [4.1, 2.76, 7.39], [2.08, 2.94, 9.27], [2.08, 5.78, 9.47], [4.51, 6.08, 11.74], [4.14, 2.79, 11.66], [2.28, 2.99, 13.72], [2.13, 5.79, 13.72], [4.58, 5.99, 15.81], [4.15, 2.79, 15.81], [2.28, 2.99, 17.9], [2.13, 5.79, 17.9], [4.58, 5.99, 19.99], [4.15, 2.79, 19.99], [2.28, 2.99, 22.08], [2.13, 5.79, 22.08], [4.48, 5.94, 24.23], [4.11, 2.79, 24.3], [2.15, 3.09, 26.28], [2.2, 5.8, 26.08], [1.06, 5.91, 28.82], [3.55, 3.48, 28.81], [4.02, 0.07, 7.66], [4.39, 8.76, 7.39], [2.36, 8.94, 9.27], [2.36, 11.78, 9.47], [4.23, 0.08, 11.74], [4.42, 8.8, 11.66], [2.56, 8.99, 13.72], [2.41, 11.8, 13.72], [4.86, 11.99, 15.81], [4.43, 8.8, 15.81], [2.56, 8.99, 17.9], [2.41, 11.8, 17.9], [4.86, 11.99, 19.99], [4.43, 8.8, 19.99], [2.56, 8.99, 22.08], [2.41, 11.8, 22.08], [4.78, 11.96, 24.4], [4.47, 8.77, 24.27], [2.41, 9.08, 26.2], [2.45, 11.79, 26.36], [1.59, 11.8, 29.47], [4.62, 8.55, 28.61], [0.73, 4.17, 40.61], [0.82, 2.04, 40.34], [2.97, 2.56, 40.08], [2.89, 4.69, 39.01], [1.96, 1.22, 38.74], [0.81, 3.08, 38.48], [3.0, 2.54, 37.41], [1.85, 4.4, 37.15], [0.92, 0.93, 36.88], [0.85, 3.06, 35.81], [2.99, 3.58, 35.55], [3.09, 1.45, 35.28], [0.96, 0.9, 34.21], [4.13, 2.77, 33.95], [1.95, 3.29, 33.68], [3.13, 1.42, 32.62], [0.95, 1.95, 32.35], [4.11, 3.81, 32.09], [1.99, 3.27, 31.02], [2.09, 1.13, 30.75], [4.23, 1.66, 30.49], [3.79, 8.17, 40.61], [3.89, 6.04, 40.34], [1.71, 6.57, 40.08], [1.64, 8.69, 39.01], [0.71, 5.22, 38.74], [3.88, 7.08, 38.48], [1.75, 6.54, 37.41], [0.6, 8.4, 37.15], [3.99, 4.93, 36.88], [3.92, 7.06, 35.81], [1.74, 7.58, 35.55], [1.84, 5.45, 35.28], [4.03, 4.9, 34.21], [2.88, 6.77, 33.95], [0.7, 7.3, 33.68], [1.87, 5.42, 32.62], [4.02, 5.95, 32.35], [2.86, 7.81, 32.09], [0.74, 7.27, 31.02], [0.83, 5.13, 30.75], [2.98, 5.66, 30.49], [1.98, 0.17, 40.61], [2.64, 10.04, 40.34], [4.78, 10.57, 40.08], [4.14, 0.69, 39.01], [3.78, 9.22, 38.74], [2.62, 11.09, 38.48], [0.5, 10.54, 37.41], [3.1, 0.4, 37.15], [2.74, 8.93, 36.88], [2.66, 11.06, 35.81], [4.8, 11.59, 35.55], [0.58, 9.45, 35.28], [2.78, 8.9, 34.21], [1.62, 10.77, 33.95], [3.76, 11.3, 33.68], [0.62, 9.42, 32.62], [2.76, 9.95, 32.35], [1.61, 11.82, 32.09], [3.8, 11.27, 31.02], [3.9, 9.13, 30.75], [1.72, 9.66, 30.49]], "relaxed_positions_A": [[4.3, 6.07, 7.66], [4.1, 2.76, 7.39], [2.08, 2.94, 9.27], [2.08, 5.78, 9.47], [4.51, 6.08, 11.74], [4.14, 2.79, 11.66], [2.28, 2.99, 13.72], [2.13, 5.79, 13.72], [4.58, 5.99, 15.81], [4.15, 2.79, 15.81], [2.28, 2.99, 17.9], [2.13, 5.79, 17.9], [4.58, 5.99, 19.99], [4.15, 2.79, 19.99], [2.28, 2.99, 22.08], [2.13, 5.79, 22.08], [4.54, 5.97, 24.22], [4.11, 2.78, 24.27], [2.16, 3.07, 26.25], [2.19, 5.8, 26.13], [1.0, 5.85, 28.85], [3.68, 3.41, 28.7], [4.02, 0.07, 7.66], [4.39, 8.76, 7.39], [2.36, 8.94, 9.27], [2.36, 11.78, 9.47], [4.23, 0.08, 11.74], [4.42, 8.8, 11.66], [2.56, 8.99, 13.72], [2.41, 11.8, 13.72], [4.86, 11.99, 15.81], [4.43, 8.8, 15.81], [2.56, 8.99, 17.9], [2.41, 11.8, 17.9], [4.86, 11.99, 19.99], [4.43, 8.8, 19.99], [2.56, 8.99, 22.08], [2.41, 11.8, 22.08], [4.8, 11.96, 24.36], [4.47, 8.8, 24.27], [2.37, 9.09, 26.23], [2.41, 11.8, 26.39], [1.67, 11.82, 29.44], [4.62, 8.62, 28.51], [0.72, 4.17, 40.61], [0.82, 2.04, 40.34], [2.96, 2.57, 40.08], [2.88, 4.69, 39.01], [1.96, 1.22, 38.75], [0.8, 3.08, 38.48], [3.0, 2.54, 37.41], [1.85, 4.4, 37.15], [0.92, 0.93, 36.88], [0.84, 3.06, 35.82], [2.98, 3.58, 35.55], [3.08, 1.43, 35.27], [0.95, 0.94, 34.2], [4.07, 2.82, 34.01], [1.93, 3.28, 33.65], [3.19, 1.42, 32.62], [1.04, 1.89, 32.24], [4.14, 3.75, 32.06], [2.01, 3.3, 30.89], [2.05, 1.19, 30.84], [4.18, 1.61, 30.46], [3.79, 8.17, 40.61], [3.89, 6.04, 40.34], [1.71, 6.57, 40.08], [1.63, 8.69, 39.01], [0.71, 5.22, 38.75], [3.87, 7.09, 38.48], [1.75, 6.54, 37.41], [0.59, 8.4, 37.15], [3.99, 4.93, 36.88], [3.91, 7.06, 35.82], [1.73, 7.59, 35.55], [1.83, 5.43, 35.28], [4.02, 4.94, 34.19], [2.83, 6.82, 33.99], [0.68, 7.29, 33.66], [1.95, 5.44, 32.63], [4.08, 5.91, 32.27], [2.85, 7.77, 32.04], [0.72, 7.31, 30.95], [0.83, 5.19, 30.95], [2.97, 5.57, 30.43], [1.97, 0.17, 40.61], [2.63, 10.04, 40.34], [4.77, 10.57, 40.08], [4.14, 0.69, 39.01], [3.77, 9.22, 38.75], [2.62, 11.09, 38.48], [0.49, 10.54, 37.41], [3.1, 0.4, 37.15], [2.73, 8.93, 36.88], [2.66, 11.06, 35.82], [4.8, 11.59, 35.55], [0.57, 9.43, 35.28], [2.76, 8.94, 34.2], [1.56, 10.81, 34.01], [3.73, 11.28, 33.66], [0.65, 9.44, 32.6], [2.83, 9.92, 32.26], [1.61, 11.76, 32.1], [3.79, 11.29, 30.9], [3.83, 9.19, 30.84], [1.74, 9.62, 30.44]], "largest_force_eV_per_A": 0.059}, "notes_on_the_results": {"warnings": ["The Fermi level has reached r²SCAN's own valence band, whose carriers hold it back, so the barriers are less sure. The edges are read just behind the relaxed atoms.", "A negative barrier's size isn't reliable, since the edges were corrected after the charge had settled, and the k-mesh misses the band's extremum. It means that there is little or no barrier, and that the other is about the gap.", "The joined cell has rearranged, moving an atom of Ge in GeTe by 1.6 Å, and another search could end elsewhere.", "The crystals have begun to react or mix, and the values include that. These atoms have lost at least half of their shortest bonds to their own crystal, and are bonded to the other: 1 Ge of GeTe (from Te to B).", "The comparison with measurements had no search of the whole zone, and took every spin–orbit shift from r²SCAN, so it doesn't test how the edges of GeTe are found here."]}, "run_times": ["structure search with the learned potential PET-MAD and D3 (107 atoms): 243 s on 16 vCPUs (AMD EPYC).", "r²SCAN+rVV10 potentials and edges of a bulk crystal in our DFT code (2 atoms): 11 s on 16 vCPUs (AMD EPYC).", "HSE06 band edges of a bulk crystal in our DFT code (2 atoms): 11 s on 16 vCPUs (AMD EPYC).", "r²SCAN+rVV10 relaxation of a slab in our DFT code, 3 runs (44 to 107 atoms): 116 to 1,122 s each on 16 vCPUs (AMD EPYC).", "r²SCAN+rVV10 single point of a slab in our DFT code (107 atoms): 329 s on 60 vCPUs (AMD EPYC).", "r²SCAN+rVV10 single point of a slab in our DFT code, 2 runs (44 to 63 atoms): 54 to 221 s each on 16 vCPUs (AMD EPYC, Intel Xeon).", "HSE06 band edges of GeTe, at listed points and over the zone, in our DFT code (2 atoms): 11 s on 16 vCPUs (AMD EPYC).", "HSE06 band edges of GeTe over the zone, without and with spin–orbit coupling, each started from r²SCAN, in our DFT code (2 atoms): 110 s on 16 vCPUs (Intel Xeon)."]}